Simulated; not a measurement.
{"series": "Adsorption of AlCl3 on amorphous HfO₂", "what_changes": "how the surface is ended", "about": "These values are gathered from the members' own records, and the series may have further members that aren't given here. A pair of members is compared in the methods that have both. The methods disagree on it if two put it in opposite orders, each by more than any stated margin, and it's otherwise too close to tell if one is within that margin. Signs are counted likewise. A percentage is null where the mean size is within the margin. Agreement between methods doesn't show that they're right.", "quantities": [{"quantity": "adsorption energy, in eV", "methods_and_checks": ["Plane-wave PAW DFT, with one adsorbate in a periodic slab's cell. A learned potential proposed the poses, r²SCAN+rVV10 relaxed the best, and the other functionals took its lowest structure, which they relaxed again on metals and left as it was elsewhere, so another form may be lower in them. Each value is for the lowest structure found in which the adsorbate stays whole, counted from the clean slab and the free adsorbate, and is negative for binding. A member that reacted in every start, or in effect in its lowest structure, is missing. Reactions weren't searched for and no barrier was calculated, so a member with no remark on a lower product may be only metastable too. Members can also differ in their cell, as each one's coverage shows, and unlike surfaces in their slab's thickness and in how fully they're ended."], "members": [{"member": "bare amorphous HfO₂", "note": "0.8 per nm²; Al bonded to the surface's O at 1.73 Å; counted from the monomer, though its vapour can be largely dimers; its class is unchecked against measurements", "r²SCAN+rVV10": -3.71, "rev-vdW-DF2": -3.28, "RPBE-D3": -3.03, "HSE06-D3": -3.87, "ωB97M-V": -3.79}, {"member": "amorphous HfO₂ with 6.7 F per nm²", "note": "0.8 per nm²; Al bonded to the surface's F at 1.74 Å, reaching below the outermost atoms; counted from a metastable form of the clean slab; counted from the monomer, though its vapour can be largely dimers; its class is unchecked against measurements", "r²SCAN+rVV10": -2.34, "rev-vdW-DF2": -1.95, "RPBE-D3": -1.75, "HSE06-D3": -2.4, "ωB97M-V": -2.29}, {"member": "amorphous HfO₂ with 6.7 OH per nm²", "note": "0.8 per nm²; Al bonded to the surface's O at 1.75 Å, hydrogen-bonded, with 1 O–H bond of the slab opened, reaching below the outermost atoms; counted from the monomer, though its vapour can be largely dimers; its class is unchecked against measurements", "r²SCAN+rVV10": -2.95, "rev-vdW-DF2": -2.64, "RPBE-D3": -2.47, "HSE06-D3": -3.13, "ωB97M-V": -2.9}], "agreement": {"margin": 0.05, "all methods": {"on_each_member's_sign": {"agree": 3, "disagree": 0}, "on_each_pair's_order": {"agree": 3, "disagree": 0}}, "rev-vdW-DF2 against r²SCAN+rVV10": {"on_each_member's_sign": {"agree": 3, "disagree": 0}, "on_each_pair's_order": {"agree": 3, "disagree": 0}, "mean_difference": 0.377, "mean_absolute_difference_as_percent_of_the_mean_size": 12.6, "mean_absolute_difference_in_changes_between_members_as_percent_of_their_mean_size": 8.8}, "RPBE-D3 against r²SCAN+rVV10": {"on_each_member's_sign": {"agree": 3, "disagree": 0}, "on_each_pair's_order": {"agree": 3, "disagree": 0}, "mean_difference": 0.583, "mean_absolute_difference_as_percent_of_the_mean_size": 19.4, "mean_absolute_difference_in_changes_between_members_as_percent_of_their_mean_size": 14.6}, "HSE06-D3 against r²SCAN+rVV10": {"on_each_member's_sign": {"agree": 3, "disagree": 0}, "on_each_pair's_order": {"agree": 3, "disagree": 0}, "mean_difference": -0.133, "mean_absolute_difference_as_percent_of_the_mean_size": 4.4, "mean_absolute_difference_in_changes_between_members_as_percent_of_their_mean_size": 8.8}, "ωB97M-V against r²SCAN+rVV10": {"on_each_member's_sign": {"agree": 3, "disagree": 0}, "on_each_pair's_order": {"agree": 3, "disagree": 0}, "mean_difference": 0.00667, "mean_absolute_difference_as_percent_of_the_mean_size": 2.0, "mean_absolute_difference_in_changes_between_members_as_percent_of_their_mean_size": 9.5}}}]}